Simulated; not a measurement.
{"material": "I4/mmm Ba₂SnO₄(001) on P-43n Ag₃PO₄(100)", "family": "junctions of semiconductors and insulators", "design": {"substrate": "Ag3PO4", "film": "Ba2SnO4", "fit": 1}, "method": "One abrupt interface between two stoichiometric slabs in vacuum, at 0 K, with the film strained to the substrate. Indices are on the axes of each space group's standard setting. Each crystal was relaxed beforehand in r²SCAN+rVV10 in VASP. The learned potential PET-MAD ranked its faces and endings, and with D3 chose the arrangement, and but for magnetic metals and some other magnets set the film's thinning and inner displacements and each slab's far face, which DFT holds as they are. r²SCAN+rVV10 in our DFT code (PAW, 480 eV, dipole correction) relaxed up to 6 Å on each side of the interface, and the same atoms of each slab alone, for up to three pairs of endings. The values are those of the pair with the highest work of separation less the cost of its two cuts, which is the potential's less what the bare slabs gain in DFT. Band edges are those of the unstrained bulk crystals in HSE06, plus any spin–orbit shift from r²SCAN in VASP, lined up by the atoms' potentials in each slab's middle, and followed to the interface along any field there.", "check_against_measurements": {"summary": "The valence offsets were compared with published measurements on 103 pairs, whatever face was measured, and the conduction offsets on 40, many of them derived from measured gaps. They were 0.91 and 0.93 eV off (root mean square). Half of the valence offsets were within 0.38 eV, but 19 missed by over 1 eV, and the worst by 3.9 eV. Sorted afterwards, those with a face that is said to be made neutral by a partly filled plane, or with a warning of a field, did no better than predicting no change, and those with a gap of over 6 eV were about 1.2 eV off. The work and the dipole are unchecked. About a fifth of the library was added after this comparison: most of its magnets, ordered alloys and semimetals, every crystal of over 24 atoms, and those with Pr, Nd or a noble gas.", "properties": {"valence offset": {"bar": "missed, with a mean error in a change of 0.92 eV, against a bar of 0.35 and 1.76 for predicting no change", "least_change_taken_as_resolved": "0.95 eV"}, "conduction offset": {"bar": "missed, with a mean error in a change of 0.70 eV, against a bar of 0.35 and 1.42 for predicting no change", "least_change_taken_as_resolved": "0.95 eV"}}}, "known_limit": "Our DFT code often warns that a k-mesh, which is shifted off Γ, lacks the crystal's symmetry. For 107 bulk crystals with that warning, the HSE06 gaps were within 0.1 eV of VASP's. Its effect on the slabs is untested.", "warnings": ["Nothing tests how far the two crystals would react in time, or whether this interface could be grown. Other faces, endings or oxygen contents can give very different values."], "caution": "Some of these results are doubtful; see the notes after them.", "substrate": {"formula": "Ag3PO4", "space_group": "P-43n", "lattice_lengths_A": [5.982, 5.982, 5.982], "face": "(100)", "cells_in_the_ending": 2, "outer_planes_before_relaxing": "Ag, O₄ at 0.6 Å, Ag₄P₂ at 1.5 Å, O₄ at 2.4 Å", "on_the_relaxed_bare_face": "each element's outermost atom lies at a depth of 0.0 Å for Ag, 0.1 Å for O and 1.0 Å for P", "hse06_gap_eV": 1.77, "r2scan_rvv10_gap_without_spin_orbit_coupling_eV": 0.56, "spin_orbit_coupling_included": true, "bare_ionisation_energy_eV": 6.78, "bare_electron_affinity_eV": 5.01}, "film": {"formula": "Ba2SnO4", "space_group": "I4/mmm", "lattice_lengths_A": [4.144, 4.144, 13.277], "face": "(001)", "cells_in_the_ending": 1, "outer_planes_before_relaxing": "BaO, SnO₂ at 2.1 Å", "on_the_relaxed_bare_face": "each element's outermost atom lies at a depth of 0.0 Å for O, 0.1 Å for Ba and 2.0 Å for Sn", "note": "The lattice lengths are the unstrained crystal's, and the bare levels the strained film's.", "hse06_gap_eV": 4.42, "r2scan_rvv10_gap_without_spin_orbit_coupling_eV": 3.47, "spin_orbit_coupling_included": true, "bare_ionisation_energy_eV": 4.95, "bare_electron_affinity_eV": 0.53}, "fit": "4 cells of Ba₂SnO₄(001) on 2 of Ag₃PO₄(100), with [100] along [011], in 71.6 Å² and 212 atoms; the film is strained by +2.1% and +2.1% in the plane and −1.2% along its normal", "values": {"valence_offset_eV": -0.48, "conduction_offset_eV": 2.17, "work_of_separation_J_per_m2": 0.93, "shortest_distance_across_A": 2.19, "interface_dipole_eV": -2.31, "alignment": "straddling (type I), with the lower conduction edge in Ag₃PO₄ and the higher valence edge in Ag₃PO₄"}, "standard_errors": {}, "definitions": {"valence_offset_eV": "The film's valence edge less the substrate's.", "conduction_offset_eV": "The film's conduction edge less the substrate's.", "work_of_separation_J_per_m2": "The energy to part the interface into two relaxed slabs, with the film still strained.", "shortest_distance_across_A": "The shortest distance between an atom of the substrate and one of the film.", "interface_dipole_eV": "How far joining raises the film's levels against the substrate's, from where a common vacuum level puts them."}, "search": ["the learned potential PET-MAD, with D3's dispersion, relaxed 32 placings, and has a work of separation of 0.93 J/m² for this one", "Ag₃PO₄(100) is made neutral by a partly filled outer plane, and ends, before relaxing and in 2 cells of its face, in Ag, O₄ at 0.6 Å, Ag₄P₂ at 1.5 Å, O₄ at 2.4 Å", "Ba₂SnO₄ ends, before relaxing and in one cell of its face, in BaO, SnO₂ at 2.1 Å"], "other_endings": [], "bonding": "shortest distance across 2.19 Å (O–Ag, the film's atom first); contacts within 1.17 times their covalent radii and 0.7 Å of both atoms' shortest: O–Ag 4.2 per nm² at 2.19–2.26 Å, Ba–O 5.6 per nm² at 2.55–2.73 Å", "structure": {"cell_A": [[5.982, 5.982, 0.0], [-5.982, 5.982, 0.0], [0.0, 0.0, 56.0]], "symbols": "Ag O O O O Ag Ag P Ag Ag P O O O O Ag Ag O O O O Ag Ag P Ag Ag P O O O O Ag Ag O O O O Ag Ag P Ag Ag P O O O O Ag Ag O O O O Ag Ag P Ag Ag P O O O O Ag Ag O O O O Ag Ag P Ag Ag P O O O O Ag Ag O O O O Ag Ag P Ag Ag P O O O O Ag Ag O O O O Ag Ag P Ag Ag P O O O O Ag Ag O O O O Ag Ag P Ag Ag P O O O O Ag O Ba Sn O O Ba O O Ba Sn O O Ba O O Ba Sn O O Ba O O Ba Sn O O Ba O O Ba Sn O O Ba O O Ba Sn O O Ba O O Ba Sn O O Ba O O Ba Sn O O Ba O O Ba Sn O O Ba O O Ba Sn O O Ba O O Ba Sn O O Ba O O Ba Sn O O Ba O", "substrate_atoms": 128, "positions_from_the_learned_potential_A": [[2.97, 5.97, 6.85], [2.2, 4.0, 6.95], [-1.96, 8.13, 7.0], [1.96, 9.79, 7.02], [3.77, 7.93, 6.95], [-0.01, 10.33, 7.94], [0.01, 7.54, 7.93], [-2.92, 8.98, 7.81], [0.11, 4.35, 7.9], [-0.11, 1.56, 7.9], [2.92, 8.94, 7.81], [-2.1, 9.85, 8.83], [2.02, 2.11, 8.58], [-2.01, 3.83, 8.58], [2.1, 8.08, 8.85], [2.99, 5.97, 9.67], [-2.99, 5.97, 9.29], [0.89, 5.08, 10.05], [-0.94, 6.82, 10.04], [-5.04, 5.12, 10.05], [5.09, 6.86, 10.04], [-1.57, 8.96, 10.92], [1.49, 2.96, 10.83], [-5.95, 5.99, 10.94], [-1.59, 3.01, 10.83], [1.47, 8.96, 10.94], [-0.04, 5.95, 10.94], [-0.85, 11.07, 11.84], [0.9, 0.95, 11.82], [-0.91, 5.02, 11.82], [0.84, 6.85, 11.84], [2.99, 5.98, 12.44], [-2.99, 5.98, 12.44], [2.1, 3.88, 13.04], [-2.1, 8.08, 13.04], [-3.88, 3.88, 13.04], [-2.1, 2.1, 13.04], [-0.0, 10.47, 13.93], [0.0, 7.48, 13.93], [2.99, 2.99, 13.93], [-0.0, 4.49, 13.93], [0.0, 1.5, 13.93], [-2.99, 2.99, 13.93], [3.88, 3.88, 14.82], [-3.88, 8.08, 14.82], [-2.1, 3.88, 14.82], [2.1, 8.08, 14.82], [2.99, 5.98, 15.43], [-2.99, 5.98, 15.43], [0.89, 5.09, 16.03], [-0.89, 6.88, 16.03], [-5.09, 5.09, 16.03], [-0.89, 0.89, 16.03], [-1.5, 8.97, 16.92], [1.5, 2.99, 16.92], [0.0, 0.0, 16.92], [-1.5, 2.99, 16.92], [1.5, 8.97, 16.92], [0.0, 5.98, 16.92], [5.09, 5.09, 17.82], [0.89, 0.89, 17.82], [-0.89, 5.09, 17.82], [0.89, 6.88, 17.82], [2.99, 5.98, 18.42], [-2.99, 5.98, 18.42], [2.1, 3.88, 19.02], [-2.1, 8.08, 19.02], [-3.88, 3.88, 19.02], [-2.1, 2.1, 19.02], [-0.0, 10.47, 19.91], [0.0, 7.48, 19.91], [2.99, 2.99, 19.91], [-0.0, 4.49, 19.91], [0.0, 1.5, 19.91], [-2.99, 2.99, 19.91], [3.88, 3.88, 20.81], [-3.88, 8.08, 20.81], [-2.1, 3.88, 20.81], [2.1, 8.08, 20.81], [2.99, 5.98, 21.41], [-2.99, 5.98, 21.41], [0.89, 5.09, 22.01], [-0.89, 6.88, 22.01], [-5.09, 5.09, 22.01], [-0.89, 0.89, 22.01], [-1.5, 8.97, 22.9], [1.5, 2.99, 22.9], [0.0, 0.0, 22.9], [-1.5, 2.99, 22.9], [1.5, 8.97, 22.9], [0.0, 5.98, 22.9], [5.09, 5.09, 23.8], [0.89, 0.89, 23.8], [-0.89, 5.09, 23.8], [0.89, 6.88, 23.8], [2.99, 5.98, 24.4], [-2.99, 5.98, 24.4], [2.14, 3.84, 24.98], [-2.02, 8.07, 25.09], [-3.82, 3.84, 24.96], [-2.01, 2.09, 25.09], [0.03, 10.88, 25.85], [0.07, 7.93, 25.88], [-2.97, 8.98, 25.94], [0.04, 4.88, 25.85], [0.08, 1.92, 25.92], [-2.96, 2.99, 25.93], [3.87, 3.94, 26.81], [-3.86, 8.1, 26.84], [-2.11, 3.93, 26.82], [2.1, 8.09, 26.81], [3.01, 6.05, 27.33], [-3.05, 6.0, 27.21], [0.97, 4.85, 27.93], [-0.82, 6.69, 27.97], [0.94, 10.82, 27.9], [5.2, 6.73, 28.07], [-0.97, 8.88, 28.57], [1.68, 3.31, 29.75], [0.15, 11.76, 28.87], [-0.91, 2.89, 28.59], [1.58, 9.26, 29.75], [0.14, 5.81, 28.83], [-0.69, 10.82, 29.77], [-4.81, 6.63, 29.64], [-0.75, 4.88, 29.72], [1.08, 6.73, 29.61], [-2.44, 6.8, 29.96], [4.46, 6.74, 49.15], [-4.51, 6.74, 49.03], [4.46, 6.74, 47.13], [-0.03, 11.22, 47.13], [-0.03, 2.25, 47.13], [-4.52, 6.74, 45.23], [4.46, 6.74, 45.08], [-4.52, 6.73, 42.64], [4.46, 6.74, 42.49], [-4.52, 6.74, 40.58], [-0.03, 2.25, 40.58], [-0.03, 11.22, 40.59], [-1.53, 6.74, 38.67], [-4.52, 6.73, 38.53], [4.5, 6.67, 36.1], [-4.52, 6.71, 35.95], [4.43, 6.75, 34.08], [-0.03, 11.18, 33.98], [-0.02, 2.28, 34.1], [-4.68, 6.73, 32.23], [-1.59, 6.96, 31.97], [1.47, 3.74, 49.15], [-1.52, 9.73, 49.03], [1.47, 3.75, 47.13], [-3.02, 8.23, 47.13], [2.96, 5.24, 47.13], [-1.53, 9.73, 45.23], [1.47, 3.75, 45.08], [-1.53, 9.73, 42.64], [1.47, 3.75, 42.49], [-1.53, 9.73, 40.58], [2.96, 5.24, 40.58], [-3.02, 8.23, 40.59], [1.47, 9.73, 38.67], [-1.53, 9.73, 38.53], [1.41, 3.84, 36.09], [-1.51, 9.73, 35.93], [1.48, 3.74, 34.05], [-3.04, 8.22, 34.16], [2.96, 5.21, 34.03], [-1.52, 9.78, 32.07], [1.62, 9.61, 31.96], [1.47, 9.73, 49.15], [-1.52, 3.75, 49.03], [1.47, 9.73, 47.13], [2.96, 8.23, 47.13], [-3.02, 5.24, 47.13], [-1.53, 3.75, 45.23], [1.47, 9.73, 45.08], [-1.53, 3.74, 42.64], [1.47, 9.73, 42.49], [-1.53, 3.74, 40.58], [-3.02, 5.24, 40.58], [2.96, 8.23, 40.59], [1.47, 3.75, 38.67], [-1.53, 3.74, 38.53], [1.43, 9.79, 36.09], [-1.52, 3.79, 35.93], [1.48, 9.7, 34.04], [2.94, 8.24, 34.18], [-3.01, 5.23, 33.98], [-1.51, 3.69, 32.07], [1.58, 3.62, 31.95], [-1.53, 6.74, 49.15], [1.47, 6.74, 49.03], [-1.52, 6.74, 47.13], [-0.03, 5.24, 47.13], [-0.03, 8.23, 47.13], [1.46, 6.74, 45.23], [-1.52, 6.74, 45.08], [1.47, 6.73, 42.64], [-1.52, 6.74, 42.49], [1.46, 6.74, 40.58], [-0.03, 8.23, 40.58], [-0.03, 5.24, 40.59], [4.46, 6.74, 38.67], [1.47, 6.73, 38.53], [-1.48, 6.67, 36.06], [1.43, 6.71, 35.94], [-1.54, 6.75, 34.0], [-0.04, 5.23, 33.88], [-0.03, 8.23, 34.02], [1.54, 6.71, 32.12], [4.42, 6.87, 32.1]], "relaxed_positions_A": [[2.97, 5.97, 6.85], [2.2, 4.0, 6.95], [-1.96, 8.13, 7.0], [1.96, 9.79, 7.02], [3.77, 7.93, 6.95], [-0.01, 10.33, 7.94], [0.01, 7.54, 7.93], [-2.92, 8.98, 7.81], [0.11, 4.35, 7.9], [-0.11, 1.56, 7.9], [2.92, 8.94, 7.81], [-2.1, 9.85, 8.83], [2.02, 2.11, 8.58], [-2.01, 3.83, 8.58], [2.1, 8.08, 8.85], [2.99, 5.97, 9.67], [-2.99, 5.97, 9.29], [0.89, 5.08, 10.05], [-0.94, 6.82, 10.04], [-5.04, 5.12, 10.05], [5.09, 6.86, 10.04], [-1.57, 8.96, 10.92], [1.49, 2.96, 10.83], [-5.95, 5.99, 10.94], [-1.59, 3.01, 10.83], [1.47, 8.96, 10.94], [-0.04, 5.95, 10.94], [-0.85, 11.07, 11.84], [0.9, 0.95, 11.82], [-0.91, 5.02, 11.82], [0.84, 6.85, 11.84], [2.99, 5.98, 12.44], [-2.99, 5.98, 12.44], [2.1, 3.88, 13.04], [-2.1, 8.08, 13.04], [-3.88, 3.88, 13.04], [-2.1, 2.1, 13.04], [0.0, 10.47, 13.93], [0.0, 7.48, 13.93], [2.99, 2.99, 13.93], [0.0, 4.49, 13.93], [0.0, 1.5, 13.93], [-2.99, 2.99, 13.93], [3.88, 3.88, 14.82], [-3.88, 8.08, 14.82], [-2.1, 3.88, 14.82], [2.1, 8.08, 14.82], [2.99, 5.98, 15.43], [-2.99, 5.98, 15.43], [0.89, 5.09, 16.03], [-0.89, 6.88, 16.03], [-5.09, 5.09, 16.03], [-0.89, 0.89, 16.03], [-1.5, 8.97, 16.92], [1.5, 2.99, 16.92], [0.0, 0.0, 16.92], [-1.5, 2.99, 16.92], [1.5, 8.97, 16.92], [0.0, 5.98, 16.92], [5.09, 5.09, 17.82], [0.89, 0.89, 17.82], [-0.89, 5.09, 17.82], [0.89, 6.88, 17.82], [2.99, 5.98, 18.42], [-2.99, 5.98, 18.42], [2.1, 3.88, 19.02], [-2.1, 8.08, 19.02], [-3.88, 3.88, 19.02], [-2.1, 2.1, 19.02], [0.0, 10.47, 19.91], [0.0, 7.48, 19.91], [2.99, 2.99, 19.91], [0.0, 4.49, 19.91], [0.0, 1.5, 19.91], [-2.99, 2.99, 19.91], [3.88, 3.88, 20.81], [-3.88, 8.08, 20.81], [-2.1, 3.88, 20.81], [2.1, 8.08, 20.81], [2.99, 5.98, 21.41], [-2.99, 5.98, 21.41], [0.89, 5.09, 22.01], [-0.89, 6.88, 22.01], [-5.09, 5.09, 22.01], [-0.89, 0.89, 22.01], [-1.5, 8.97, 22.9], [1.5, 2.99, 22.9], [0.0, 0.0, 22.9], [-1.5, 2.99, 22.9], [1.5, 8.97, 22.9], [0.0, 5.98, 22.9], [5.09, 5.09, 23.8], [0.89, 0.89, 23.8], [-0.89, 5.09, 23.8], [0.89, 6.88, 23.8], [2.99, 5.98, 24.4], [-2.99, 5.98, 24.4], [2.13, 3.83, 24.98], [-2.02, 8.07, 25.11], [-3.82, 3.84, 24.96], [-1.99, 2.1, 25.11], [0.05, 10.82, 25.83], [0.09, 7.86, 25.9], [-2.96, 8.99, 25.94], [0.05, 4.81, 25.85], [0.09, 1.84, 25.94], [-2.95, 3.01, 25.94], [3.87, 3.96, 26.81], [-3.85, 8.11, 26.87], [-2.11, 3.96, 26.83], [2.12, 8.11, 26.83], [3.01, 6.05, 27.3], [-3.06, 6.01, 27.22], [0.97, 4.85, 27.93], [-0.82, 6.71, 27.98], [0.91, 10.83, 27.9], [5.17, 6.75, 28.12], [-1.01, 8.89, 28.57], [1.7, 3.26, 29.73], [0.14, 11.77, 28.88], [-0.93, 2.91, 28.59], [1.57, 9.2, 29.72], [0.15, 5.82, 28.84], [-0.67, 10.82, 29.79], [-4.8, 6.64, 29.65], [-0.74, 4.9, 29.74], [1.09, 6.74, 29.61], [-2.44, 6.8, 29.96], [4.45, 6.73, 49.15], [-4.51, 6.73, 49.02], [4.45, 6.73, 47.13], [-0.03, 11.22, 47.12], [-0.03, 2.25, 47.13], [-4.52, 6.73, 45.22], [4.46, 6.73, 45.08], [-4.52, 6.73, 42.63], [4.45, 6.73, 42.49], [-4.52, 6.73, 40.58], [-0.03, 2.25, 40.58], [-0.03, 11.22, 40.58], [-1.53, 6.73, 38.67], [-4.52, 6.73, 38.53], [4.5, 6.66, 36.09], [-4.52, 6.7, 35.94], [4.43, 6.75, 34.07], [-0.03, 11.18, 33.98], [-0.03, 2.28, 34.09], [-4.68, 6.72, 32.22], [-1.59, 6.94, 31.97], [1.46, 3.74, 49.15], [-1.52, 9.72, 49.02], [1.46, 3.74, 47.13], [-3.02, 8.23, 47.12], [2.96, 5.24, 47.13], [-1.53, 9.72, 45.22], [1.46, 3.74, 45.08], [-1.53, 9.72, 42.63], [1.46, 3.74, 42.49], [-1.53, 9.72, 40.58], [2.96, 5.24, 40.58], [-3.02, 8.23, 40.58], [1.46, 9.72, 38.67], [-1.53, 9.72, 38.53], [1.41, 3.83, 36.08], [-1.51, 9.73, 35.92], [1.47, 3.73, 34.03], [-3.05, 8.22, 34.15], [2.95, 5.21, 34.03], [-1.52, 9.78, 32.07], [1.61, 9.61, 31.95], [1.46, 9.72, 49.15], [-1.52, 3.74, 49.02], [1.46, 9.72, 47.13], [2.96, 8.23, 47.12], [-3.02, 5.24, 47.13], [-1.53, 3.74, 45.22], [1.46, 9.72, 45.08], [-1.53, 3.74, 42.63], [1.46, 9.72, 42.49], [-1.53, 3.74, 40.58], [-3.02, 5.24, 40.58], [2.96, 8.23, 40.58], [1.46, 3.74, 38.67], [-1.53, 3.74, 38.53], [1.43, 9.79, 36.08], [-1.51, 3.78, 35.92], [1.48, 9.7, 34.03], [2.94, 8.23, 34.18], [-3.02, 5.23, 33.98], [-1.52, 3.69, 32.06], [1.57, 3.62, 31.94], [-1.53, 6.73, 49.15], [1.47, 6.73, 49.02], [-1.53, 6.73, 47.13], [-0.03, 5.24, 47.12], [-0.03, 8.23, 47.13], [1.46, 6.73, 45.22], [-1.53, 6.73, 45.08], [1.46, 6.73, 42.63], [-1.53, 6.73, 42.49], [1.46, 6.73, 40.58], [-0.03, 8.23, 40.58], [-0.03, 5.24, 40.58], [4.45, 6.73, 38.67], [1.46, 6.73, 38.53], [-1.48, 6.67, 36.04], [1.42, 6.71, 35.93], [-1.55, 6.75, 33.99], [-0.04, 5.23, 33.88], [-0.03, 8.23, 34.02], [1.53, 6.71, 32.12], [4.41, 6.87, 32.1]], "largest_force_eV_per_A": 0.071}, "notes_on_the_results": {"warnings": ["Ag₃PO₄'s bare levels, and so the dipole, are those of its partly filled plane, and may be far from a real surface's. So may the line-up, where the crystals hardly bond."]}, "run_times": ["structure search with the learned potential PET-MAD and D3 (212 atoms): 585 s on 16 vCPUs (Intel Xeon).", "r²SCAN+rVV10 potentials and edges of a bulk crystal in our DFT code, 2 runs (7 to 16 atoms): 5 to 12 s each on 16 vCPUs (AMD EPYC, Intel Xeon).", "HSE06 band edges of a bulk crystal in our DFT code, 2 runs (7 to 16 atoms): 8 to 15 s each on 16 vCPUs (AMD EPYC, Intel Xeon).", "r²SCAN+rVV10 relaxation of a slab in our DFT code, 3 runs (84 to 212 atoms): 83 to 542 s each on 16 vCPUs (AMD EPYC, Intel Xeon).", "r²SCAN+rVV10 single point of a slab in our DFT code (212 atoms): 448 s on 60 vCPUs (Intel Xeon).", "r²SCAN+rVV10 single point of a slab in our DFT code, 2 runs (84 to 128 atoms): 58 to 228 s each on 16 vCPUs (AMD EPYC)."]}